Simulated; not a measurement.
{"film": "amorphous In–Ga–Zn oxide (In:Ga:Zn = 2:3:1)", "defect": "one F in place of an O", "method": "Plane-wave PAW DFT in our DFT code, at the one k-point (¼, ¼, ¼) and at the film's own fixed lattice. r²SCAN found the structures, with the middle of a smooth cutoff at 330 eV in the searches and then at 540 eV. HSE06, DD-PBE0 and HISS are single points at those structures, at 510 eV. DD-PBE0 has 1/ε∞ = 0.282 of exact exchange, by the film's calculated ε∞, and HISS is a double range-separated hybrid. An even number of electrons was relaxed without spin, and then tested for a lower magnetic state in r²SCAN, but not in the hybrids. \"HSE06, relaxed\" is no single point, but has each structure converged again in HSE06. At each charge DFT relaxed starting structures about the site. Where a first round of those gave a form of the wanted sort, with an even number of electrons, a learned potential proposed more. The lowest form of that sort was taken, which needn't be the lowest in the cell. Where hops were searched, it then settled, step by step, into any lower minimum that it reaches with its charge kept, either over less than 0.2 eV or, if that minimum is no hop away, by a way no higher than its lowest hop. The film wasn't annealed about it. At +1 it's the ion F⁻ at the chosen O's site, or within 2.5 Å of it. At −1, r²SCAN searched for a form that traps two further electrons on metals, of which one lies within 4.2 Å of that site or of the ion. Where there is none, or the level (+1/−1) lies over the conduction edge, it's a shallow donor as far as this search shows, and any such trap is at most metastable. Its starts had the ion at or beside its site, so that form and level are for an ion that has had no time to diffuse away. Parting into a neutral vacancy and a distant ion is often lower, and is estimated apart, where both were calculated. That adds the vacancy's formation energy to that of the added ion that is its cell's lowest in r²SCAN, with no interaction or barrier. Charge 0 wasn't searched, since all three traps of one electron that we tested gave it to the band in a larger cell. A hop moves the defect by over 1.5 Å, or changes which anions are bonded to each other. It keeps its charge all the way, and in r²SCAN has a barrier back of at least 0.15 eV. Ways on which the charge leaves for a band weren't aimed at, and don't count. A move of under 2.5 Å counts only if the ion both loses a metal and gains one. Changing places with an O was hardly searched. A hop may only cross the void that it's in, and leaving that can take several times as much, so the lowest doesn't show how mobile it is. Its hops were aimed at places between the film's atoms. Most leave its own site vacant, though an O may move in. Those by way of a second vacancy, which may be far lower, weren't searched. A hop's barrier is r²SCAN's highest saddle over the start, with no zero-point energy or correction for images. Where it has several, those within 0.1 eV of that one were tested too, and some lower ones, as where its prefactor is large. Its rate adds the waiting time over any of them that lengthens the wait by a quarter or more in some method. An untested one may still be the slowest. A rate is along that one way, and counts no time in any minimum but the start. A hop's end may fall further. A single hop may be undone, so these aren't the activation energies of diffusion. Rates are from harmonic transition-state theory with quantum modes and no thermal expansion, times Skodje and Truhlar's tunnelling factor for a parabolic barrier. A prefactor is one saddle's rate divided by exp(−barrier/kT), so it includes the zero-point energy, which the barrier leaves out. Every method's rate has r²SCAN's prefactor, in which any other mode within 15 cm⁻¹ of zero counts as 15. A hop is a site's lowest of its sort in r²SCAN, even where the defect would sooner ionise. A site has no value where none of that sort was converged, and may have none where its search suggests a lower one, so those that have one needn't be typical. Nor has it one in a method in which the hop is shallow, with a filled level at its start or a counted saddle over the conduction edge or within 0.3 eV of it. Of a site's hops that end with the same sort of bonds among anions, only the lowest counts, and none does where a lower way was left unjoined. Two sites that lead to one form and hop count once. Each quantity is over the sites that have it in all the methods shown, if there are at least four, and a method that lacks over a fifth of its sites isn't shown. Any groups are by the metals about the defect's anion at the start.", "film's_making": "The film is modelled by 8 cubic, periodic and stoichiometric cells of 174 atoms, with no surface and no hydrogen of their own. A learned potential cooled each from a melt, at 10 K/ps from 1,900 to 700 K, at no pressure. r²SCAN relaxed the cells to zero pressure, though a cube keeps a shear stress of about 1 GPa, and aged them: it put a vacancy (neutral, and +2) or a proton at each O, or a hydride beside each metal atom, relaxed, undid that and relaxed again, and kept any form that was over 0.04 eV lower with no O–O or metal–metal bond. A wider search can still find lower ones. A sputtered or ALD film isn't made so, and its structure may differ.", "known_errors": {"hops": "At 14 sites of seven such defects in two compositions, r²SCAN's search was repeated with about twice the starts and paths. Two, of F and Cl in an O's place, found lower starts and hadn't ended. Of the others' 14 lowest barriers, eight stayed within 0.05 eV, and six fell, by 3 to 23%, so a lower hop is often missed. Converged again in cells four times as large, in r²SCAN at the lower cutoff, 13 barriers moved by 0.06 eV (root mean square; 4% of their mean), and one of them by about 20%. Another, which moves 26 atoms, didn't converge there. At the same structures, 94 r²SCAN barriers, none of them O₂'s, differed in VASP by 0.05 eV (root mean square; 4% of their mean), and the oxide ion's by 9%. Against the RPA at the same structures, 131 barriers of F, Cl, N₂ and the oxide ion differed by 8% in r²SCAN, 4% in HSE06, 5% in DD-PBE0 and 14% in HISS (root mean squares, over their mean of 1.3 eV). These defects' prefactors weren't tested, and nor was the harmonic approximation."}, "lab_check": {"hops": "We know of no measured barrier or rate that is surely this defect's, so these values are unchecked."}, "density_g/cm³": 5.81, "sites": "16 in 8 cells, each an O that was chosen at random, apart from its cell's others", "of_which_are_in_a_lower_form_of_their_cell,_to_which_the_defect_led,_and_needn't_be_typical": 2, "sites_at_which_a_hop_was_found,_by_charge": {"+1": 16}, "the barrier of the lowest hop found at charge +1 (F moves to another place), in eV": {"sites": 14, "mean": {"r²SCAN": 1.52, "HSE06": 1.55, "DD-PBE0": 1.56, "HISS": 1.63, "HSE06, relaxed": 1.55}, "standard_deviation": {"r²SCAN": 0.62, "HSE06": 0.62, "DD-PBE0": 0.63, "HISS": 0.65, "HSE06, relaxed": 0.63}, "least": {"r²SCAN": 0.78, "HSE06": 0.72, "DD-PBE0": 0.7, "HISS": 0.63, "HSE06, relaxed": 0.72}, "most": {"r²SCAN": 2.61, "HSE06": 2.62, "DD-PBE0": 2.62, "HISS": 2.64, "HSE06, relaxed": 2.62}, "HSE06's_mean_by_the_metals": {"In2Ga": "1.15 at 3 sites", "InGa": "1.86 at 5 sites"}}, "log10 of the rate per second of the lowest hop found at charge +1 (F moves to another place), at 100 °C": {"sites": 14, "mean": {"r²SCAN": -7.7, "HSE06": -8.2, "DD-PBE0": -8.5, "HISS": -9.6, "HSE06, relaxed": -8.2}, "standard_deviation": {"r²SCAN": 8.6, "HSE06": 8.5, "DD-PBE0": 8.6, "HISS": 8.9, "HSE06, relaxed": 8.6}}, "log10 of the rate per second of the lowest hop found at charge +1 (F moves to another place), at 250 °C": {"sites": 14, "mean": {"r²SCAN": -1.8, "HSE06": -2.2, "DD-PBE0": -2.3, "HISS": -3.1, "HSE06, relaxed": -2.2}, "standard_deviation": {"r²SCAN": 6.2, "HSE06": 6.2, "DD-PBE0": 6.2, "HISS": 6.3, "HSE06, relaxed": 6.2}}, "log10 of the rate per second of the lowest hop found at charge +1 (F moves to another place), at 400 °C": {"sites": 14, "mean": {"r²SCAN": 1.5, "HSE06": 1.2, "DD-PBE0": 1.0, "HISS": 0.4, "HSE06, relaxed": 1.2}, "standard_deviation": {"r²SCAN": 4.9, "HSE06": 4.8, "DD-PBE0": 4.9, "HISS": 5.0, "HSE06, relaxed": 4.9}}}